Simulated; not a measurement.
{"series": "The 180° wall on (10-10), the zigzag inversion boundary IDB*, in AlN with about 25% of its Al replaced, in arrangement 3", "what_changes": "the guests", "about": "These values are gathered from the members' own records, and the series may have further members that aren't given here. A pair of members is compared in the methods that have both. The methods disagree on it if two put it in opposite orders, each by more than any stated margin, and it's otherwise too close to tell if one is within that margin. Signs are counted likewise. A percentage is null where the mean size is within the margin. Agreement between methods doesn't show that they're right.", "quantities": [{"quantity": "the wall's energy, in mJ/m²", "methods_and_checks": ["Plane-wave PAW DFT at 0 K in the DFT code. The structures are r²SCAN+rVV10's, and the other methods are single points on those, scaled to their own lattices. No directly measured wall energy was found to check these against."], "members": [{"member": "Ga", "r²SCAN+rVV10": 285.0, "r²SCAN": 272.0, "PBEsol": 276.0, "LDA": 292.0, "HSE06": 272.0}, {"member": "Sc", "r²SCAN+rVV10": 217.0, "r²SCAN": 208.0, "PBEsol": 202.0, "LDA": 213.0, "HSE06": 206.0}, {"member": "Y", "r²SCAN+rVV10": 221.0, "r²SCAN": 212.0, "PBEsol": 203.0, "LDA": 215.0, "HSE06": 208.0}], "agreement": {"margin": 10.0, "all methods": {"on_each_member's_sign": {"agree": 3, "disagree": 0}, "on_each_pair's_order": {"agree": 2, "disagree": 0, "too_close_to_tell": 1}}, "r²SCAN against r²SCAN+rVV10": {"on_each_member's_sign": {"agree": 3, "disagree": 0}, "on_each_pair's_order": {"agree": 2, "disagree": 0, "too_close_to_tell": 1}, "mean_difference": -10.3, "mean_absolute_difference_as_percent_of_the_mean_size": 4.3, "mean_absolute_difference_in_changes_between_members_as_percent_of_their_mean_size": 5.9}, "PBEsol against r²SCAN+rVV10": {"on_each_member's_sign": {"agree": 3, "disagree": 0}, "on_each_pair's_order": {"agree": 2, "disagree": 0, "too_close_to_tell": 1}, "mean_difference": -14.0, "mean_absolute_difference_as_percent_of_the_mean_size": 5.8, "mean_absolute_difference_in_changes_between_members_as_percent_of_their_mean_size": 13.2}, "LDA against r²SCAN+rVV10": {"on_each_member's_sign": {"agree": 3, "disagree": 0}, "on_each_pair's_order": {"agree": 2, "disagree": 0, "too_close_to_tell": 1}, "mean_difference": -1.0, "mean_absolute_difference_as_percent_of_the_mean_size": 2.4, "mean_absolute_difference_in_changes_between_members_as_percent_of_their_mean_size": 19.1}, "HSE06 against r²SCAN+rVV10": {"on_each_member's_sign": {"agree": 3, "disagree": 0}, "on_each_pair's_order": {"agree": 2, "disagree": 0, "too_close_to_tell": 1}, "mean_difference": -12.3, "mean_absolute_difference_as_percent_of_the_mean_size": 5.1, "mean_absolute_difference_in_changes_between_members_as_percent_of_their_mean_size": 2.9}}}, {"quantity": "the mean barrier to one step of the wall, in mJ/m²", "methods_and_checks": ["Plane-wave PAW DFT at 0 K in the DFT code. The structures are r²SCAN+rVV10's, and the other methods are single points on those, scaled to their own lattices. These barriers are for a periodic cell, and none has been checked against a measurement. In AlN eight defects' effects on one changed by 100% of their mean size, on average, in a cell of twice the area. The wall was held flat, so that all the rows of atoms in one plane reverse together. A wall that moves row by row meets lower barriers."], "members": [{"member": "Ga", "r²SCAN+rVV10": 575.0, "r²SCAN": 573.0, "PBEsol": 529.0, "LDA": 556.0, "HSE06": 570.0}, {"member": "Sc", "r²SCAN+rVV10": 383.0, "r²SCAN": 384.0, "PBEsol": 347.0, "LDA": 365.0, "HSE06": 378.0}, {"member": "Y", "r²SCAN+rVV10": 341.0, "r²SCAN": 339.0, "PBEsol": 310.0, "LDA": 326.0, "HSE06": 336.0}], "agreement": {"margin": 10.0, "all methods": {"on_each_member's_sign": {"agree": 3, "disagree": 0}, "on_each_pair's_order": {"agree": 3, "disagree": 0}}, "r²SCAN against r²SCAN+rVV10": {"on_each_member's_sign": {"agree": 3, "disagree": 0}, "on_each_pair's_order": {"agree": 3, "disagree": 0}, "mean_difference": -1.0, "mean_absolute_difference_as_percent_of_the_mean_size": 0.4, "mean_absolute_difference_in_changes_between_members_as_percent_of_their_mean_size": 1.3}, "PBEsol against r²SCAN+rVV10": {"on_each_member's_sign": {"agree": 3, "disagree": 0}, "on_each_pair's_order": {"agree": 3, "disagree": 0}, "mean_difference": -37.7, "mean_absolute_difference_as_percent_of_the_mean_size": 8.7, "mean_absolute_difference_in_changes_between_members_as_percent_of_their_mean_size": 6.4}, "LDA against r²SCAN+rVV10": {"on_each_member's_sign": {"agree": 3, "disagree": 0}, "on_each_pair's_order": {"agree": 3, "disagree": 0}, "mean_difference": -17.3, "mean_absolute_difference_as_percent_of_the_mean_size": 4.0, "mean_absolute_difference_in_changes_between_members_as_percent_of_their_mean_size": 1.7}, "HSE06 against r²SCAN+rVV10": {"on_each_member's_sign": {"agree": 3, "disagree": 0}, "on_each_pair's_order": {"agree": 3, "disagree": 0}, "mean_difference": -5.0, "mean_absolute_difference_as_percent_of_the_mean_size": 1.2, "mean_absolute_difference_in_changes_between_members_as_percent_of_their_mean_size": 0.0}}}]}